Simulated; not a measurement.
{"material": "Pm-3m SrTiO₃(110) on P-4m2 InGaP₂(100) [zincblende (110)]", "family": "junctions of semiconductors and insulators", "design": {"substrate": "InGaP2", "film": "SrTiO3", "fit": 1}, "method": "One abrupt interface between two stoichiometric slabs in vacuum, at 0 K, with the film strained to the substrate. Indices are on the axes of each space group's standard setting. Each crystal was relaxed beforehand in r²SCAN+rVV10 in VASP. The learned potential PET-MAD ranked its faces and endings, and with D3 chose the arrangement, and but for magnetic metals and some other magnets set the film's thinning and inner displacements and each slab's far face, which DFT holds as they are. r²SCAN+rVV10 in our DFT code (PAW, 480 eV, dipole correction) relaxed up to 6 Å on each side of the interface, and the same atoms of each slab alone, for up to three pairs of endings. The values are those of the pair with the highest work of separation less the cost of its two cuts, which is the potential's less what the bare slabs gain in DFT. Band edges are those of the unstrained bulk crystals in HSE06, plus any spin–orbit shift from r²SCAN in VASP, lined up by the atoms' potentials in each slab's middle, and followed to the interface along any field there.", "check_against_measurements": {"summary": "The valence offsets were compared with published measurements on 103 pairs, whatever face was measured, and the conduction offsets on 40, many of them derived from measured gaps. They were 0.91 and 0.93 eV off (root mean square). Half of the valence offsets were within 0.38 eV, but 19 missed by over 1 eV, and the worst by 3.9 eV. Sorted afterwards, those with a face that is said to be made neutral by a partly filled plane, or with a warning of a field, did no better than predicting no change, and those with a gap of over 6 eV were about 1.2 eV off. The work and the dipole are unchecked. About a fifth of the library was added after this comparison: most of its magnets, ordered alloys and semimetals, every crystal of over 24 atoms, and those with Pr, Nd or a noble gas.", "properties": {"valence offset": {"bar": "missed, with a mean error in a change of 0.92 eV, against a bar of 0.35 and 1.76 for predicting no change", "least_change_taken_as_resolved": "0.95 eV"}, "conduction offset": {"bar": "missed, with a mean error in a change of 0.70 eV, against a bar of 0.35 and 1.42 for predicting no change", "least_change_taken_as_resolved": "0.95 eV"}}}, "warnings": ["Under this face, InGaP₂'s ordered cell has planes with unlike shares of In and Ga, where a random alloy's are alike. So its bare levels and the values belong to this ordering and ending, and needn't be the alloy's.", "InGaP₂ is a small ordered cell, which stands for a crystal whose mixed atoms are usually disordered. Its gap and band edges may differ from a random one's by a few tenths of an eV.", "Nothing tests how far the two crystals would react in time, or whether this interface could be grown. Other faces, endings or oxygen contents can give very different values."], "caution": "Some of these results are doubtful; see the notes after them.", "substrate": {"formula": "InGaP2", "space_group": "P-4m2", "lattice_lengths_A": [3.985, 3.985, 5.709], "face": "(100)", "cells_in_the_ending": 1, "outer_planes_before_relaxing": "GaP, InP at 2.0 Å", "on_the_relaxed_bare_face": "each element's outermost atom lies at a depth of 0.0 Å for P, 0.7 Å for Ga and 2.1 Å for In", "hse06_gap_eV": 1.78, "r2scan_rvv10_gap_without_spin_orbit_coupling_eV": 1.39, "spin_orbit_coupling_included": true, "bare_ionisation_energy_eV": 5.76, "bare_electron_affinity_eV": 3.98}, "film": {"formula": "SrTiO3", "space_group": "Pm-3m", "lattice_lengths_A": [3.902, 3.902, 3.902], "face": "(110)", "cells_in_the_ending": 1, "outer_planes_before_relaxing": "O, SrTiO at 1.4 Å, O₂ at 2.8 Å (the cut goes through a plane of O₂, and leaves it partly filled, with O)", "on_the_relaxed_bare_face": "each element's outermost atom lies at a depth of 0.0 Å for O, 1.0 Å for Sr and 1.1 Å for Ti", "note": "The lattice lengths are the unstrained crystal's, and the bare levels the strained film's.", "hse06_gap_eV": 3.34, "r2scan_rvv10_gap_without_spin_orbit_coupling_eV": 2.27, "spin_orbit_coupling_included": true, "bare_ionisation_energy_eV": 6.98, "bare_electron_affinity_eV": 3.64}, "fit": "1 cell of SrTiO₃(110) on 1 of InGaP₂(100), with [001] along [010], in 22.7 Å² and 59 atoms; the film is strained by +3.5% and +2.1% in the plane and −1.5% along its normal", "values": {"valence_offset_eV": -3.09, "conduction_offset_eV": -1.53, "work_of_separation_J_per_m2": 1.24, "shortest_distance_across_A": 1.97, "interface_dipole_eV": -1.87, "alignment": "staggered (type II), with the lower conduction edge in SrTiO₃ and the higher valence edge in InGaP₂"}, "standard_errors": {"valence_offset_eV": 0.2, "conduction_offset_eV": 0.2, "interface_dipole_eV": 0.2}, "definitions": {"valence_offset_eV": "The film's valence edge less the substrate's.", "conduction_offset_eV": "The film's conduction edge less the substrate's.", "work_of_separation_J_per_m2": "The energy to part the interface into two relaxed slabs, with the film still strained.", "shortest_distance_across_A": "The shortest distance between an atom of the substrate and one of the film.", "interface_dipole_eV": "How far joining raises the film's levels against the substrate's, from where a common vacuum level puts them.", "standard_errors": "Rough allowances for tied endings, a field in a slab, charge in r²SCAN's bands or a semimetal's gap on the k-mesh. They aren't statistical, and leave out the method's own error."}, "search": ["the learned potential PET-MAD, with D3's dispersion, relaxed 32 placings of 2 pairs of endings, and has a work of separation of 1.31 J/m² for this one", "InGaP₂ ends, before relaxing and in one cell of its face, in GaP, InP at 2.0 Å", "SrTiO₃ ends, before relaxing and in one cell of its face, in O, SrTiO at 1.4 Å, O₂ at 2.8 Å (the cut goes through a plane of O₂, and leaves it partly filled, with O)", "InGaP₂'s indices are on its ordered cell's axes, and its (100) is the (110) face of its parent zincblende"], "other_endings": ["in the same DFT with InGaP₂ ending in InP, GaP at 2.0 Å, which ranks 0.04 J/m² behind: valence offset −2.99 eV, conduction offset −1.44 eV, dipole −1.44 eV and work of separation 1.20 J/m², with a bare ionisation energy of 5.42 eV for InGaP₂ and O–In nearest across (its joined cell's furthest atom, of O, moved 0.57 Å; less sure, for charge in r²SCAN's own bands)"], "bonding": "shortest distance across 1.97 Å (O–Ga, the film's atom first); contacts within 1.17 times their covalent radii and 0.7 Å of both atoms' shortest: O–Ga 4.4 per nm² at 1.97 Å, Sr–P 4.4 per nm² at 3.06 Å", "structure": {"cell_A": [[3.985, 0.0, 0.0], [0.0, 5.709, 0.0], [0.0, 0.0, 56.0]], "symbols": "In P Ga P In P Ga P In P Ga P In P Ga P In P Ga P In P Ga P O Sr Ti O O O Sr Ti O O O Sr Ti O O O Sr Ti O O O Sr Ti O O O Sr Ti O O O Sr Ti O O", "substrate_atoms": 24, "positions_from_the_learned_potential_A": [[3.98, 5.31, 7.5], [1.99, 3.95, 6.93], [1.99, 2.84, 9.04], [0.0, 1.53, 9.07], [0.0, 5.7, 11.1], [1.99, 4.13, 11.07], [1.99, 2.85, 13.07], [0.0, 1.55, 13.07], [0.0, 0.0, 15.07], [1.99, 4.16, 15.07], [1.99, 2.85, 17.06], [0.0, 1.55, 17.06], [0.0, 0.0, 19.05], [1.99, 4.16, 19.05], [1.99, 2.85, 21.04], [0.0, 1.55, 21.04], [0.0, 0.0, 23.03], [1.99, 4.16, 23.03], [2.0, 2.84, 25.02], [0.0, 1.54, 25.03], [3.98, 0.02, 27.08], [1.99, 4.18, 26.96], [1.99, 2.76, 28.84], [3.98, 1.47, 29.12], [1.88, 4.5, 49.07], [3.88, 0.04, 48.01], [1.89, 3.1, 48.04], [3.87, 2.66, 48.1], [1.88, 1.12, 46.81], [1.88, 4.02, 46.5], [3.88, 2.86, 45.27], [1.89, 0.02, 45.31], [3.87, 5.63, 45.3], [1.88, 4.23, 43.94], [1.88, 1.37, 43.94], [3.87, 5.65, 42.58], [1.88, 2.8, 42.58], [3.87, 2.8, 42.58], [1.88, 1.37, 41.22], [1.88, 4.23, 41.22], [3.87, 2.8, 39.87], [1.88, 5.65, 39.87], [3.87, 5.65, 39.87], [1.88, 4.23, 38.51], [1.88, 1.37, 38.51], [3.87, 5.65, 37.15], [1.88, 2.8, 37.15], [3.87, 2.8, 37.15], [1.89, 1.42, 35.64], [1.9, 4.26, 35.84], [3.84, 2.89, 34.57], [1.8, 5.66, 34.39], [3.92, 5.59, 34.42], [1.9, 3.94, 33.25], [1.91, 0.87, 32.7], [3.83, 5.29, 31.58], [1.76, 2.68, 31.94], [3.92, 2.62, 32.06], [1.93, 3.8, 30.48]], "relaxed_positions_A": [[3.98, 5.31, 7.5], [1.99, 3.95, 6.93], [1.99, 2.84, 9.04], [0.0, 1.53, 9.07], [0.0, 5.7, 11.1], [1.99, 4.13, 11.07], [1.99, 2.85, 13.07], [0.0, 1.55, 13.07], [0.0, 0.0, 15.07], [1.99, 4.16, 15.07], [1.99, 2.85, 17.06], [0.0, 1.55, 17.06], [0.0, 0.0, 19.05], [1.99, 4.16, 19.05], [1.99, 2.85, 21.04], [0.0, 1.55, 21.04], [0.0, 0.0, 23.03], [1.99, 4.16, 23.03], [2.0, 2.85, 25.01], [0.0, 1.54, 25.04], [4.0, 0.04, 27.09], [2.0, 4.19, 26.97], [2.0, 2.78, 28.85], [3.99, 1.48, 29.15], [1.88, 4.47, 49.06], [3.87, 0.01, 47.99], [1.88, 3.08, 48.03], [3.87, 2.63, 48.09], [1.87, 1.09, 46.8], [1.88, 4.0, 46.48], [3.87, 2.83, 45.26], [1.89, -0.01, 45.3], [3.86, 5.61, 45.29], [1.87, 4.2, 43.93], [1.87, 1.35, 43.93], [3.87, 5.63, 42.57], [1.87, 2.77, 42.57], [3.87, 2.77, 42.57], [1.87, 1.35, 41.21], [1.87, 4.2, 41.21], [3.87, 2.77, 39.85], [1.87, 5.63, 39.85], [3.87, 5.63, 39.85], [1.87, 4.2, 38.5], [1.87, 1.35, 38.5], [3.87, 5.63, 37.14], [1.87, 2.77, 37.14], [3.87, 2.77, 37.14], [1.89, 1.39, 35.66], [1.89, 4.23, 35.85], [3.84, 2.85, 34.55], [1.79, 5.63, 34.37], [3.91, 5.58, 34.44], [1.9, 3.93, 33.26], [1.91, 0.87, 32.73], [3.83, 5.3, 31.56], [1.76, 2.7, 31.92], [3.91, 2.63, 32.06], [1.92, 3.86, 30.49]], "largest_force_eV_per_A": 0.017}, "notes_on_the_results": {"warnings": ["SrTiO₃'s bare levels, and so the dipole, are those of its partly filled plane, and may be far from a real surface's. So may the line-up, where the crystals hardly bond.", "In r²SCAN's narrower gaps the two crystals' bands overlap, so charge that passes between them may make the offsets too small."]}, "run_times": ["structure search with the learned potential PET-MAD and D3 (59 atoms): 136 s on 16 vCPUs (Intel Xeon).", "r²SCAN+rVV10 potentials and edges of a bulk crystal in our DFT code, 2 runs (4 to 5 atoms): 4 to 5 s each on 16 vCPUs (AMD EPYC).", "HSE06 band edges of a bulk crystal in our DFT code, 2 runs (4 to 5 atoms): 5 to 8 s each on 16 vCPUs (AMD EPYC, Intel Xeon).", "r²SCAN+rVV10 relaxation of a slab in our DFT code, 5 runs (24 to 59 atoms): 42 to 140 s each on 16 vCPUs (AMD EPYC).", "r²SCAN+rVV10 single point of a slab in our DFT code, 5 runs (24 to 59 atoms): 11 to 64 s each on 16 vCPUs (AMD EPYC)."]}